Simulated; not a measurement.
{"formula": "YFeSi2", "space_group": "P2_1/m", "property": "Bader charges", "method": {"name": "r²SCAN, with Bader's analysis of the density", "program": "our DFT code", "known_error": "In our tests on over 100 crystals, our DFT code's and VASP's mean charges of an element differed by 0.01 e in the median, and by about 0.3 e at most, in perchlorates, where our DFT code's match a calculation with all the electrons."}, "notes": ["Sites are numbered by element in the order of the structure's list, and are given only where an element's atoms differ by 0.05 e or more.", "A Bader charge is not an oxidation state: in a salt it's usually smaller, and in an alloy it also counts how the atoms share the space.", "Our own script averages the atoms' charges, and gives any maximum of the density on a bond between two like atoms of a non-metal or metalloid to those atoms.", "Electrons between the atoms, as in an electride, count as an atom's unless the density has a maximum there.", "The remaining notes are on the crystal's structure and ground state.", "r²SCAN can give a metal moments that are too large, or that the real one lacks, and can choose the wrong order."], "caution": "The crystal's structure or ground state is in some doubt; see the notes after the results.", "values": {"mean_charges_e": {"Y": 1.66, "Fe": -0.7, "Si": -0.48}, "charges_of_unlike_sites_e": {"Si1": -0.88, "Si2": -0.08}, "mean_basin_volumes_Å3": {"Y": 14.9, "Fe": 14.2, "Si": 17.9}}, "structure": {"cell": {"a": 4.258, "b": 3.951, "c": 7.924, "beta": 103.4}, "sites": [["Y", "2e", 0.1045, 0.25, 0.207], ["Fe", "2e", 0.3849, 0.25, 0.6095], ["Si", "2e", 0.4562, 0.25, 0.9017], ["Si", "2e", 0.8291, 0.25, 0.506]], "relaxed_in": "r²SCAN", "starting_structure": "a guess, made by putting other elements into a known structure and scaling its cell"}, "ground_state": {"method": "r²SCAN", "program": "our DFT code", "energy_above_hull_meV_per_atom": 0, "magnetic_order": "antiferromagnetic"}, "notes_on_the_results": {"notes": ["The remaining notes are on the crystal's structure and ground state.", "The crystal's relaxation began in space group Cmcm with 8 atoms in the primitive cell, and didn't keep that symmetry.", "Learned potentials relaxed some other structures of this formula and put them higher, and DFT didn't calculate them, so one may still be lower.", "Against the structure on which the magnetic orders were first compared, the lowest one's relaxation strains the crystal by up to 1.9% and shifts atoms by up to 0.34 Å."]}, "run_times": {"this_property": ["Our DFT code, r²SCAN single point with Bader charges (16 atoms, 350 k-points, spin-polarised): 34 s on 16 vCPUs (AMD EPYC)."]}}